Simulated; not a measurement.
{"formula": "CsZnO", "space_group": "Immm", "property": "band gap", "method": {"name": "HSE06, without phonons or spin–orbit coupling, but for the values that name the coupling", "program": "dft", "known_error": "In our tests on 31 oxides and halides of Zn, Cd, Ga, In, Ge, Sn or Sb, HSE06's gap was nearly always narrower than the measured one, by 0.55 eV on average."}, "notes": ["Coordinates of k are in the reciprocal axes of the conventional cell."], "values": {"band_gap_eV": 1.85, "gap_type": "direct", "valence_top_at": "zone-boundary point k = (0.5, 0.5, 0)", "conduction_bottom_at": "zone-boundary point k = (0.5, 0.5, 0)", "least_direct_gap_eV": 1.85, "band_gap_with_spin_orbit_eV": 1.85}, "structure": {"cell": {"a": 4.98, "b": 5.81, "c": 11.146}, "sites": [["Cs", "4i", 0, 0, 0.2992], ["Zn", "4e", 0.236, 0, 0], ["O", "4j", 0.5, 0, 0.128]], "relaxed_in": "r²SCAN+rVV10", "starting_structure": "a guess, made by putting other elements into another crystal's structure, and relaxing or resizing it with learned potentials"}, "ground_state": {"method": "r²SCAN+rVV10", "program": "dft", "energy_above_hull_meV_per_atom": 33, "band_gap_eV": 1.21, "magnetic_order": "none"}, "notes_on_the_results": {"notes": ["The valence bands are as high at the zone-boundary point k = (0.5, 0.5, 0.5), to within 0.01 eV.", "Spin–orbit coupling doesn't change the gap in r²SCAN on this structure, and so is taken not to change HSE06's."]}, "run_times": {"this_property": ["HSE06 single point with band energies (6 atoms, 135 k-points, bands at 4 k-points): 18 s on 16 vCPUs (AMD EPYC).", "r²SCAN single point, 2 runs (6 atoms): 5 s (72 k-points) and 8 s (240 k-points) on 4 vCPUs (AMD EPYC).", "r²SCAN single point with band energies, 3 runs (6 atoms, 72 k-points): from 5 s (bands at 19 k-points) to 8 s (bands at 82 k-points) on 4 vCPUs (AMD EPYC), summing to 18 s.", "r²SCAN+SOC single point with band energies (6 atoms, 72 k-points, with a search for the band edges over many further k-points): 8 s on 16 vCPUs (AMD EPYC).", "Together these used 9.0 vCPU-minutes.", "Of these, the runs added for a study of the band edges with spin–orbit coupling (methods run: r²SCAN, r²SCAN+SOC) used 4.2 vCPU-minutes.", "A calculation may also rest on runs that weren't added for it."]}}